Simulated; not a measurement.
{"material": "Pnnm InS(101) on P-3m1 PtS₂(0001)", "family": "junctions of semiconductors and insulators", "design": {"substrate": "PtS2", "film": "InS", "fit": 1}, "method": "One abrupt interface between two stoichiometric slabs in vacuum, at 0 K, with the film strained to the substrate. Indices are on the axes of each space group's standard setting. Each crystal was relaxed beforehand in r²SCAN+rVV10 in VASP. The learned potential PET-MAD ranked its faces and endings, and with D3 chose the arrangement, and but for magnetic metals and some other magnets set the film's thinning and inner displacements and each slab's far face, which DFT holds as they are. r²SCAN+rVV10 in our DFT code (PAW, 480 eV, dipole correction) relaxed up to 6 Å on each side of the interface, and the same atoms of each slab alone, for up to three pairs of endings. The values are those of the pair with the highest work of separation less the cost of its two cuts, which is the potential's less what the bare slabs gain in DFT. Band edges are those of the unstrained bulk crystals in HSE06, plus any spin–orbit shift from r²SCAN in VASP, lined up by the atoms' potentials in each slab's middle, and followed to the interface along any field there.", "check_against_measurements": {"summary": "The valence offsets were compared with published measurements on 103 pairs, whatever face was measured, and the conduction offsets on 40, many of them derived from measured gaps. They were 0.91 and 0.93 eV off (root mean square). Half of the valence offsets were within 0.38 eV, but 19 missed by over 1 eV, and the worst by 3.9 eV. Sorted afterwards, those with a face that is said to be made neutral by a partly filled plane, or with a warning of a field, did no better than predicting no change, and those with a gap of over 6 eV were about 1.2 eV off. The work and the dipole are unchecked. About a fifth of the library was added after this comparison: most of its magnets, ordered alloys and semimetals, every crystal of over 24 atoms, and those with Pr, Nd or a noble gas.", "properties": {"valence offset": {"bar": "missed, with a mean error in a change of 0.92 eV, against a bar of 0.35 and 1.76 for predicting no change", "least_change_taken_as_resolved": "0.95 eV"}, "conduction offset": {"bar": "missed, with a mean error in a change of 0.70 eV, against a bar of 0.35 and 1.42 for predicting no change", "least_change_taken_as_resolved": "0.95 eV"}}}, "warnings": ["Nothing tests how far the two crystals would react in time, or whether this interface could be grown. Other faces, endings or oxygen contents can give very different values."], "substrate": {"formula": "PtS2", "space_group": "P-3m1", "lattice_lengths_A": [3.556, 3.556, 5.094], "face": "(0001)", "cells_in_the_ending": 1, "outer_planes_before_relaxing": "S, Pt at 1.2 Å, S at 2.5 Å", "on_the_relaxed_bare_face": "each element's outermost atom lies at a depth of 0.0 Å for S and 1.2 Å for Pt", "hse06_gap_eV": 1.2, "r2scan_rvv10_gap_without_spin_orbit_coupling_eV": 0.73, "spin_orbit_coupling_included": true, "bare_ionisation_energy_eV": 5.98, "bare_electron_affinity_eV": 4.78}, "film": {"formula": "InS", "space_group": "Pnnm", "lattice_lengths_A": [4.488, 10.7, 3.954], "face": "(101)", "cells_in_the_ending": 1, "outer_planes_before_relaxing": "In₂, S₄ at 0.4 Å, In₂ at 0.7 Å, In₂ at 3.0 Å", "on_the_relaxed_bare_face": "each element's outermost atom lies at a depth of 0.0 Å for S and 0.3 Å for In", "note": "The lattice lengths are the unstrained crystal's, and the bare levels the strained film's.", "hse06_gap_eV": 1.89, "r2scan_rvv10_gap_without_spin_orbit_coupling_eV": 1.48, "spin_orbit_coupling_included": true, "bare_ionisation_energy_eV": 5.85, "bare_electron_affinity_eV": 3.97}, "fit": "1 cell of InS(101) on 6 of PtS₂(0001), with [10-1] along [1-100], in 65.7 Å² and 154 atoms; the film is strained by +3.0% and −0.3% in the plane and −0.7% along its normal", "values": {"valence_offset_eV": 0.08, "conduction_offset_eV": 0.76, "work_of_separation_J_per_m2": 0.45, "shortest_distance_across_A": 2.94, "interface_dipole_eV": -0.05, "alignment": "between types I and II, as the two valence edges are nearly level"}, "standard_errors": {}, "definitions": {"valence_offset_eV": "The film's valence edge less the substrate's.", "conduction_offset_eV": "The film's conduction edge less the substrate's.", "work_of_separation_J_per_m2": "The energy to part the interface into two relaxed slabs, with the film still strained.", "shortest_distance_across_A": "The shortest distance between an atom of the substrate and one of the film.", "interface_dipole_eV": "How far joining raises the film's levels against the substrate's, from where a common vacuum level puts them."}, "search": ["the learned potential PET-MAD, with D3's dispersion, relaxed 32 placings, and has a work of separation of 0.56 J/m² for this one", "PtS₂ ends, before relaxing and in one cell of its face, in S, Pt at 1.2 Å, S at 2.5 Å", "InS ends, before relaxing and in one cell of its face, in In₂, S₄ at 0.4 Å, In₂ at 0.7 Å, In₂ at 3.0 Å"], "other_endings": [], "bonding": "shortest distance across 2.94 Å (In–S, the film's atom first); contacts within 1.17 times their covalent radii and 0.7 Å of both atoms' shortest: none", "structure": {"cell_A": [[0.0, 6.159, 0.0], [-10.668, 0.0, 0.0], [0.0, 0.0, 60.48]], "symbols": "S Pt S S Pt S S Pt S S Pt S S Pt S S Pt S S Pt S S Pt S S Pt S S Pt S S Pt S S Pt S S Pt S S Pt S S Pt S S Pt S S Pt S S Pt S S Pt S S Pt S S Pt S S Pt S S Pt S S Pt S S Pt S S Pt S S Pt S S Pt S S Pt S S Pt S In In S S S S In In In In S S S S In In In In S S S S In In In In S S S S In In In In S S S S In In In In S S S S In In In In S S S S In In In In S S S S In In", "substrate_atoms": 90, "positions_from_the_learned_potential_A": [[-5.34, 1.02, 7.1], [-7.12, 6.15, 8.34], [-7.12, 2.05, 9.55], [-5.33, 1.03, 12.18], [-7.11, -0.0, 13.41], [-7.11, 2.05, 14.63], [-5.33, 1.03, 17.28], [-7.11, -0.0, 18.5], [-7.11, 2.05, 19.73], [-5.33, 1.03, 22.37], [-7.11, -0.0, 23.6], [-7.11, 2.05, 24.82], [-5.34, 1.03, 27.5], [-7.13, 6.16, 28.73], [-7.12, 2.06, 29.96], [-7.12, 4.1, 7.1], [-8.89, 3.07, 8.34], [-8.89, 5.13, 9.55], [-7.11, 4.11, 12.18], [-8.89, 3.08, 13.41], [-8.89, 5.13, 14.63], [-7.11, 4.11, 17.28], [-8.89, 3.08, 18.5], [-8.89, 5.13, 19.73], [-7.11, 4.11, 22.37], [-8.89, 3.08, 23.6], [-8.89, 5.13, 24.82], [-7.11, 4.1, 27.51], [-8.89, 3.08, 28.73], [-8.89, 5.14, 29.96], [-1.78, 1.02, 7.1], [-3.56, 6.15, 8.34], [-3.56, 2.05, 9.55], [-1.78, 1.03, 12.18], [-3.56, -0.0, 13.41], [-3.56, 2.05, 14.63], [-1.78, 1.03, 17.28], [-3.56, -0.0, 18.5], [-3.56, 2.05, 19.73], [-1.78, 1.03, 22.37], [-3.56, -0.0, 23.6], [-3.56, 2.05, 24.82], [-1.77, 1.02, 27.51], [-3.53, 6.14, 28.72], [-3.53, 2.03, 29.93], [-3.56, 4.1, 7.1], [-5.34, 3.07, 8.34], [-5.34, 5.13, 9.55], [-3.56, 4.11, 12.18], [-5.33, 3.08, 13.41], [-5.33, 5.13, 14.63], [-3.56, 4.11, 17.28], [-5.33, 3.08, 18.5], [-5.33, 5.13, 19.73], [-3.56, 4.11, 22.37], [-5.33, 3.08, 23.6], [-5.33, 5.13, 24.82], [-3.55, 4.11, 27.5], [-5.35, 3.07, 28.72], [-5.36, 5.11, 29.93], [-8.89, 1.02, 7.1], [-0.0, 6.15, 8.34], [-0.0, 2.05, 9.55], [-8.89, 1.03, 12.18], [0.0, 0.0, 13.41], [-0.0, 2.05, 14.63], [-8.89, 1.03, 17.28], [0.0, 0.0, 18.5], [-0.0, 2.05, 19.73], [-8.89, 1.03, 22.37], [0.0, 0.0, 23.6], [-0.0, 2.05, 24.82], [-8.88, 1.03, 27.51], [-10.67, 0.0, 28.73], [-0.0, 2.06, 29.96], [-0.0, 4.1, 7.1], [-1.78, 3.07, 8.34], [-1.78, 5.13, 9.55], [-0.0, 4.11, 12.18], [-1.78, 3.08, 13.41], [-1.78, 5.13, 14.63], [-0.0, 4.11, 17.28], [-1.78, 3.08, 18.5], [-1.78, 5.13, 19.73], [-0.0, 4.11, 22.37], [-1.78, 3.08, 23.6], [-1.78, 5.13, 24.82], [-0.0, 4.1, 27.51], [-1.76, 3.08, 28.73], [-1.77, 5.14, 29.96], [-8.31, 4.6, 53.11], [-0.58, 1.52, 53.11], [-3.34, 4.83, 53.38], [-5.55, 1.74, 53.38], [-0.1, 5.14, 53.26], [-8.79, 2.06, 53.26], [-5.64, 5.47, 52.95], [-3.25, 2.39, 52.95], [-8.32, 1.71, 50.74], [-0.57, 4.79, 50.75], [-3.35, 1.99, 50.36], [-5.53, 5.07, 50.36], [-0.12, 2.25, 50.36], [-8.77, 5.32, 50.36], [-5.76, 2.54, 50.04], [-3.12, 5.61, 50.04], [-8.4, 5.14, 47.8], [-0.5, 2.07, 47.8], [-3.4, 5.43, 47.47], [-5.48, 2.35, 47.47], [-0.16, 5.71, 47.4], [-8.75, 2.61, 47.39], [-5.83, 5.99, 47.06], [-3.05, 2.91, 47.06], [-8.4, 2.45, 44.85], [-0.5, 5.54, 44.86], [-3.4, 2.73, 44.52], [-5.48, 5.82, 44.52], [-0.16, 3.02, 44.45], [-8.75, 6.08, 44.45], [-5.83, 3.29, 44.11], [-3.05, 0.22, 44.11], [-8.4, 5.92, 41.91], [-0.5, 2.85, 41.91], [-3.4, 0.04, 41.57], [-5.48, 3.13, 41.57], [-0.16, 0.33, 41.5], [-8.75, 3.39, 41.5], [-5.83, 0.6, 41.17], [-3.05, 3.68, 41.16], [-8.4, 3.23, 38.96], [-0.5, 0.16, 38.96], [-3.4, 3.51, 38.62], [-5.48, 0.44, 38.63], [-0.16, 3.79, 38.55], [-8.75, 0.7, 38.55], [-5.83, 4.07, 38.22], [-3.05, 0.99, 38.22], [-8.46, 0.54, 35.9], [-0.44, 3.62, 35.9], [-3.42, 0.78, 35.71], [-5.48, 3.86, 35.71], [-0.23, 1.07, 35.71], [-8.66, 4.15, 35.72], [-5.85, 1.31, 35.34], [-3.05, 4.39, 35.34], [-8.49, 3.73, 33.13], [-0.41, 0.65, 33.13], [-3.45, 4.13, 32.82], [-5.45, 1.05, 32.82], [-0.2, 4.31, 32.88], [-8.7, 1.24, 32.89], [-5.89, 4.7, 32.57], [-3.0, 1.62, 32.58]], "relaxed_positions_A": [[-5.34, 1.02, 7.1], [-7.12, 6.15, 8.34], [-7.12, 2.05, 9.55], [-5.33, 1.03, 12.18], [-7.11, 0.0, 13.41], [-7.11, 2.05, 14.63], [-5.33, 1.03, 17.28], [-7.11, 0.0, 18.5], [-7.11, 2.05, 19.73], [-5.33, 1.03, 22.37], [-7.11, 0.0, 23.6], [-7.11, 2.05, 24.82], [-5.34, 1.04, 27.48], [-7.12, 6.17, 28.72], [-7.11, 2.07, 29.95], [-7.12, 4.1, 7.1], [-8.89, 3.07, 8.34], [-8.89, 5.13, 9.55], [-7.11, 4.11, 12.18], [-8.89, 3.08, 13.41], [-8.89, 5.13, 14.63], [-7.11, 4.11, 17.28], [-8.89, 3.08, 18.5], [-8.89, 5.13, 19.73], [-7.11, 4.11, 22.37], [-8.89, 3.08, 23.6], [-8.89, 5.13, 24.82], [-7.12, 4.11, 27.5], [-8.89, 3.09, 28.72], [-8.88, 5.14, 29.96], [-1.78, 1.02, 7.1], [-3.56, 6.15, 8.34], [-3.56, 2.05, 9.55], [-1.78, 1.03, 12.18], [-3.56, 0.0, 13.41], [-3.56, 2.05, 14.63], [-1.78, 1.03, 17.28], [-3.56, 0.0, 18.5], [-3.56, 2.05, 19.73], [-1.78, 1.03, 22.37], [-3.56, 0.0, 23.6], [-3.56, 2.05, 24.82], [-1.77, 1.03, 27.5], [-3.55, 6.16, 28.7], [-3.54, 2.04, 29.93], [-3.56, 4.1, 7.1], [-5.34, 3.07, 8.34], [-5.34, 5.13, 9.55], [-3.56, 4.11, 12.18], [-5.33, 3.08, 13.41], [-5.33, 5.13, 14.63], [-3.56, 4.11, 17.28], [-5.33, 3.08, 18.5], [-5.33, 5.13, 19.73], [-3.56, 4.11, 22.37], [-5.33, 3.08, 23.6], [-5.33, 5.13, 24.82], [-3.55, 4.12, 27.47], [-5.34, 3.08, 28.7], [-5.35, 5.12, 29.93], [-8.89, 1.02, 7.1], [-0.0, 6.15, 8.34], [-0.0, 2.05, 9.55], [-8.89, 1.03, 12.18], [0.0, 0.0, 13.41], [0.0, 2.05, 14.63], [-8.89, 1.03, 17.28], [0.0, 0.0, 18.5], [0.0, 2.05, 19.73], [-8.89, 1.03, 22.37], [0.0, 0.0, 23.6], [0.0, 2.05, 24.82], [-8.89, 1.03, 27.5], [-10.67, 0.01, 28.72], [-0.01, 2.06, 29.96], [-0.0, 4.1, 7.1], [-1.78, 3.07, 8.34], [-1.78, 5.13, 9.55], [0.0, 4.11, 12.18], [-1.78, 3.08, 13.41], [-1.78, 5.13, 14.63], [0.0, 4.11, 17.28], [-1.78, 3.08, 18.5], [-1.78, 5.13, 19.73], [0.0, 4.11, 22.37], [-1.78, 3.08, 23.6], [-1.78, 5.13, 24.82], [-0.0, 4.11, 27.5], [-1.77, 3.09, 28.72], [-1.78, 5.15, 29.95], [-8.31, 4.54, 53.13], [-0.58, 1.46, 53.13], [-3.34, 4.76, 53.4], [-5.55, 1.68, 53.41], [-0.1, 5.07, 53.29], [-8.79, 2.0, 53.28], [-5.64, 5.4, 52.98], [-3.25, 2.32, 52.98], [-8.32, 1.65, 50.77], [-0.57, 4.72, 50.78], [-3.35, 1.92, 50.38], [-5.53, 5.0, 50.38], [-0.12, 2.18, 50.39], [-8.77, 5.26, 50.39], [-5.76, 2.47, 50.06], [-3.12, 5.55, 50.06], [-8.4, 5.08, 47.83], [-0.5, 2.01, 47.83], [-3.4, 5.36, 47.49], [-5.48, 2.29, 47.49], [-0.16, 5.65, 47.42], [-8.75, 2.55, 47.42], [-5.83, 5.92, 47.09], [-3.05, 2.84, 47.08], [-8.4, 2.39, 44.88], [-0.5, 5.48, 44.88], [-3.4, 2.67, 44.54], [-5.48, 5.76, 44.55], [-0.16, 2.95, 44.47], [-8.75, 6.02, 44.47], [-5.83, 3.23, 44.14], [-3.05, 0.15, 44.14], [-8.4, 5.86, 41.93], [-0.5, 2.78, 41.94], [-3.4, -0.02, 41.6], [-5.48, 3.07, 41.6], [-0.16, 0.26, 41.53], [-8.75, 3.33, 41.53], [-5.83, 0.54, 41.19], [-3.05, 3.62, 41.19], [-8.4, 3.16, 38.98], [-0.5, 0.09, 38.99], [-3.4, 3.45, 38.65], [-5.48, 0.37, 38.65], [-0.16, 3.73, 38.58], [-8.75, 0.63, 38.58], [-5.83, 4.0, 38.24], [-3.05, 0.93, 38.24], [-8.43, 0.47, 36.01], [-0.46, 3.55, 36.02], [-3.43, 0.79, 35.69], [-5.46, 3.86, 35.69], [-0.19, 1.02, 35.69], [-8.71, 4.09, 35.69], [-5.88, 1.33, 35.33], [-3.02, 4.41, 35.33], [-8.53, 3.71, 33.13], [-0.36, 0.63, 33.13], [-3.45, 4.12, 32.8], [-5.45, 1.04, 32.8], [-0.2, 4.34, 32.71], [-8.7, 1.26, 32.71], [-5.91, 4.67, 32.77], [-2.99, 1.59, 32.78]], "largest_force_eV_per_A": 0.062}, "run_times": ["structure search with the learned potential PET-MAD and D3 (154 atoms): 252 s on 16 vCPUs (AMD EPYC).", "r²SCAN+rVV10 potentials and edges of a bulk crystal in our DFT code, 2 runs (3 to 8 atoms): 4 to 10 s each on 16 vCPUs (AMD EPYC, Intel Xeon).", "HSE06 band edges of a bulk crystal in our DFT code, 2 runs (3 to 8 atoms): 6 to 8 s each on 16 vCPUs (AMD EPYC, Intel Xeon).", "r²SCAN+rVV10 relaxation of a slab in our DFT code, 3 runs (64 to 154 atoms): 29 to 619 s each on 16 vCPUs (AMD EPYC).", "r²SCAN+rVV10 single point of a slab in our DFT code, 3 runs (64 to 154 atoms): 23 to 147 s each on 16 vCPUs (AMD EPYC)."]}